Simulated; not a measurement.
{"material": "amorphous Si₅₃Sr₄₂La₅ oxide", "family": "silicate, aluminate and oxynitride glasses", "design": {"Al": 0, "Mg": 0, "Sr": 42, "La": 5, "Y": 0, "Sc": 0, "Ta": 0, "Ti": 0, "nitrogen": 0}, "nominal_atomic_percent": {"Si": 20.74, "Sr": 16.44, "La": 1.96, "O": 60.86}, "method": "One small cell of this glass, which a learned potential quenched from the melt. r²SCAN in the DFT code relaxed the atoms without spin, in a cell whose volume the potential had set, and HSE06 was run on the result. A gap lies between a cell's highest filled and lowest empty levels at Γ, so tail and defect states count. The formation energy is from the elements' crystals and O₂ and N₂ molecules, with no correction. The quench is many orders of magnitude faster than any real melt's, and the glass has no hydrogen or pores, so a deposited film may be denser or lighter. This composition may crystallise or unmix when it is really melted.", "check_against_measurements": "None of these values has been checked against measurements.", "atoms_in_the_cell": {"La": 2, "O": 50, "Si": 17, "Sr": 13}, "shows_crystalline_order": false, "formation_energy_ev_per_atom": -3.164, "r2scan_gap_ev": 4.34, "hse06_gap_ev": 5.408, "relaxation": {"converged": true, "steps": 8, "energy_change_ev": -0.13, "largest_force_left_ev_per_angstrom": 0.049}, "structure_from_the_learned_potential": {"cubic_cell_side_angstrom": 10.747, "positions_angstrom": {"La": [[0.499, 8.412, 3.977], [9.964, 2.857, 0.715]], "O": [[6.108, 8.941, 2.54], [5.278, 7.097, 0.838], [4.786, 10.401, 7.44], [8.058, 3.15, 7.543], [7.811, 2.186, 10.484], [7.67, 3.362, 4.971], [9.84, 0.1, 0.161], [4.388, 9.884, 0.602], [2.972, 7.836, 8.78], [9.101, 9.554, 3.936], [6.065, 6.273, 3.318], [7.628, 2.588, 2.305], [2.763, 5.474, 1.845], [4.577, 0.28, 3.044], [10.688, 9.692, 7.523], [3.574, 1.892, 8.033], [5.699, 6.089, 8.842], [3.878, 7.762, 3.116], [0.712, 1.223, 1.834], [1.284, 6.2, 7.432], [8.748, 5.26, 9.005], [9.152, 0.459, 6.044], [0.056, 6.331, 5.02], [6.119, 4.804, 6.449], [7.341, 0.827, 4.191], [6.62, 0.383, 1.309], [5.885, 7.535, 6.685], [8.977, 7.401, 0.112], [0.728, 1.403, 6.975], [5.943, 2.1, 6.716], [1.759, 4.304, 5.603], [7.089, 9.53, 5.683], [1.626, 3.728, 0.067], [0.498, 6.077, 0.716], [1.763, 0.003, 10.48], [10.143, 2.953, 9.052], [3.058, 2.48, 3.303], [5.41, 2.784, 0.769], [10.212, 4.483, 6.872], [8.854, 4.97, 1.291], [2.526, 8.221, 6.156], [3.995, 1.055, 5.426], [3.826, 6.011, 6.897], [9.621, 7.154, 2.62], [0.533, 4.02, 2.433], [5.5, 2.672, 3.9], [7.589, 8.997, 8.287], [8.485, 7.328, 6.376], [0.77, 10.511, 4.971], [0.701, 9.257, 1.698]], "Si": [[9.656, 6.38, 1.179], [8.229, 10.434, 4.929], [1.43, 4.785, 1.315], [6.897, 3.361, 6.468], [4.59, 1.2, 7.017], [7.353, 8.353, 6.824], [0.028, 0.088, 6.368], [5.346, 10.221, 1.822], [2.663, 7.146, 7.34], [4.236, 1.63, 3.922], [9.302, 4.027, 8.189], [7.088, 2.359, 3.813], [0.584, 10.662, 0.842], [0.663, 5.351, 6.108], [5.329, 7.405, 2.43], [6.775, 2.001, 0.93], [5.421, 6.052, 7.297]], "Sr": [[3.111, 1.844, 0.763], [0.91, 2.303, 4.222], [8.595, 9.277, 1.581], [2.691, 7.778, 0.778], [8.335, 5.954, 4.338], [5.396, 8.562, 9.394], [8.814, 0.682, 8.709], [4.539, 9.163, 5.15], [2.289, 10.275, 8.244], [3.766, 5.028, 3.961], [9.741, 7.454, 8.546], [6.742, 5.171, 0.013], [1.692, 3.318, 8.147]]}}, "structure_relaxed_by_dft": {"cubic_cell_side_angstrom": 10.747, "positions_angstrom": {"La": [[0.557, 8.417, 3.983], [9.959, 2.881, 0.735]], "O": [[6.074, 8.968, 2.528], [5.289, 7.105, 0.837], [4.794, 10.367, 7.435], [8.05, 3.168, 7.564], [7.778, 2.25, 10.496], [7.688, 3.316, 4.981], [9.842, 0.148, 0.208], [4.393, 9.859, 0.55], [2.976, 7.864, 8.708], [9.128, 9.515, 3.97], [6.059, 6.35, 3.357], [7.647, 2.561, 2.325], [2.767, 5.49, 1.799], [4.505, 0.311, 2.945], [10.733, 9.677, 7.56], [3.576, 1.876, 7.952], [5.665, 6.046, 8.838], [3.834, 7.765, 3.072], [0.709, 1.266, 1.89], [1.288, 6.213, 7.418], [8.74, 5.278, 9.026], [9.16, 0.414, 6.081], [0.096, 6.304, 4.985], [6.118, 4.768, 6.462], [7.395, 0.771, 4.177], [6.603, 0.394, 1.265], [5.893, 7.498, 6.69], [8.954, 7.438, 0.122], [0.716, 1.395, 6.998], [5.968, 2.053, 6.703], [1.741, 4.269, 5.629], [7.093, 9.492, 5.69], [1.577, 3.754, 0.055], [0.477, 6.109, 0.703], [1.749, 0.115, 10.507], [10.127, 2.959, 9.061], [3.069, 2.521, 3.366], [5.389, 2.801, 0.842], [10.201, 4.508, 6.898], [8.832, 5.018, 1.331], [2.538, 8.157, 6.046], [4.024, 0.981, 5.394], [3.832, 5.994, 6.871], [9.643, 7.196, 2.61], [0.546, 4.047, 2.432], [5.527, 2.606, 3.91], [7.598, 8.941, 8.27], [8.51, 7.3, 6.354], [0.777, 10.48, 5.008], [0.736, 9.297, 1.703]], "Si": [[9.641, 6.416, 1.175], [8.256, 10.38, 4.963], [1.412, 4.822, 1.297], [6.902, 3.34, 6.471], [4.609, 1.152, 6.985], [7.37, 8.298, 6.81], [0.043, 0.066, 6.408], [5.327, 10.228, 1.769], [2.667, 7.143, 7.288], [4.237, 1.615, 3.911], [9.289, 4.051, 8.213], [7.11, 2.305, 3.828], [0.591, 10.715, 0.885], [0.652, 5.343, 6.117], [5.305, 7.421, 2.422], [6.757, 2.023, 0.946], [5.415, 6.019, 7.293]], "Sr": [[3.067, 1.941, 0.846], [0.877, 2.291, 4.227], [8.596, 9.289, 1.616], [2.67, 7.797, 0.752], [8.379, 5.962, 4.259], [5.404, 8.507, 9.385], [8.838, 0.708, 8.742], [4.563, 9.135, 5.117], [2.314, 10.317, 8.286], [3.645, 5.088, 3.97], [9.757, 7.463, 8.55], [6.754, 5.16, 0.001], [1.691, 3.297, 8.154]]}}, "run_times": ["a learned potential's quench at 7 K/ps in LAMMPS, 4 melts to a run, 4 runs (399 to 401 atoms): 3,551 to 4,432 s each on 4 vCPUs (AMD EPYC).", "a learned potential's quench of 6 small cells in LAMMPS (79 atoms): 444 s on 4 vCPUs (AMD EPYC).", "r²SCAN relaxation, 6 runs (79 to 82 atoms): 25 to 67 s each on 16 vCPUs (AMD EPYC, Intel Xeon).", "r²SCAN single point, 6 runs (79 to 82 atoms): 8 to 14 s each on 16 vCPUs (AMD EPYC, Intel Xeon).", "HSE06 single point, 6 runs (79 to 82 atoms): 13 to 21 s each on 16 vCPUs (AMD EPYC)."]}